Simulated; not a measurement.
{"formula": "NaAcSe2", "space_group": "I4_1/amd", "property": "effective masses", "method": {"name": "r²SCAN+rVV10 without spin–orbit coupling or phonons, as the bare bands' conductivity masses, averaged over each edge's carriers at 300 K", "program": "The DFT code and BoltzTraP2 26.3.1", "known_error": "In our tests against HSE06 with spin–orbit coupling, r²SCAN's mean masses were 8% off for the electrons of 12 semiconductors and 13% off for the holes of nine, which were mostly too light."}, "notes": ["A carrier's mass is the harmonic mean over directions.", "The distance to the next band is the least at one k-point, among the states within 0.1 eV of the edge.", "Spin–orbit coupling on its heavy atoms can change the masses markedly.", "Coordinates of k are in the reciprocal axes of the conventional cell.", "The remaining notes are on the crystal's structure and ground state.", "The gap in r²SCAN+rVV10 is typically 20 to 30% too narrow, by our tests."], "caution": "Some of these results are doubtful; see the notes after them.", "values": {"electron_mass_mₑ": 0.66, "electron_masses_by_direction_mₑ": {"in the ab plane": 0.81, "along c": 0.48}, "electron_density_of_states_mass_mₑ": 1.4, "effective_density_of_conduction_states_at_300_K_per_cm3": 4e+19, "conduction_bottom_at": "zone-boundary point k = (0, 0, 1)", "distance_to_the_next_conduction_band_eV": 0.0, "hole_mass_mₑ": 1.3, "hole_masses_by_direction_mₑ": {"in the ab plane": 0.96, "along c": 7.2}, "hole_density_of_states_mass_mₑ": 3.9, "effective_density_of_valence_states_at_300_K_per_cm3": 1.9e+20, "valence_top_at": "near k = (0.48, 0.48, 0)", "distance_to_the_next_valence_band_eV": 0.0}, "structure": {"origin_choice": 2, "cell": {"a": 6.18, "c": 12.679}, "sites": [["Na", "4a", 0, 0.75, 0.125], ["Ac", "4b", 0, 0.25, 0.375], ["Se", "8e", 0, 0.25, 0.1305]], "relaxed_in": "r²SCAN+rVV10", "starting_structure": "a guess, made by putting other elements into another crystal's structure, and relaxing or resizing it with learned potentials"}, "ground_state": {"method": "r²SCAN+rVV10", "program": "dft", "energy_above_hull_meV_per_atom": 0, "magnetic_order": "none"}, "notes_on_the_results": {"notes": ["Two bands meet at the conduction bottom, to within 5 meV.", "With spin–orbit coupling the valence top is at Γ, so the holes' masses may differ from these."]}, "run_times": {"this_property": ["r²SCAN+rVV10 single point with band energies, 2 runs (8 atoms, 36 k-points): 15 s (bands at 2 k-points) and 32 s (bands at 30 k-points) on 4 vCPUs (Intel Xeon).", "r²SCAN+rVV10 single point with band energies, 5 runs (8 atoms, 36 k-points): from 19 s (bands at 320 k-points) to 32 s (bands at 186 k-points) on 16 vCPUs (Intel Xeon), summing to 2.1 min.", "BoltzTraP2, band interpolation and Boltzmann transport (8 atoms, 9 bands, 544 irreducible k-points): 15 s on 4 vCPUs (AMD EPYC).", "Together these used 37 vCPU-minutes."]}}